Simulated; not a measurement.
{"title": "Diffusion of Au through V₂N, as an interstitial", "series": ["Au in conducting nitrides, between the sites", "Guests in V₂N, between the sites"], "method": "Plane-wave PAW DFT in our DFT code, in a neutral periodic cell of the ideal crystal, of fixed size, at 0 K, with no zero-point energy or spin–orbit coupling. The learned potential PET-MAD-S 1.6 proposed starting structures, and gives none of the values. r²SCAN relaxed them with quicker settings: a 2×2×2 k-mesh, a smearing of 0.2 eV, coarser grids, larger cores for a host's late metals, and plane waves that fade out around 390 eV. r²SCAN's energies are single points at those structures, on a 6×6×6 mesh (interpolated from a coarser one) with that cutoff at 510 eV and a search for lower electronic and magnetic states, and are extrapolated from a smearing of 0.1 eV to none. PBEsol, RPBE and optB86b-vdW gave single points on the coarse mesh, with spin only where r²SCAN has moments and with those structures stretched to each one's own lattice, and take r²SCAN's correction for the mesh.", "search": "The potential found 27 forms and tried 114 paths between them. r²SCAN then made 24 relaxations, screened the saddles that could matter by single points, and made 14 climbing-image elastic bands, from bent starts. No saddle's vibrations were calculated. The search lets the guest push out a host atom that stays near, but adds no other defect to the ideal crystal. This is diffusion through the perfect lattice, while in a real film grain boundaries are often much faster.", "definitions": "The migration barrier is the highest saddle of the lowest path found on which the guest can travel without end, over the defect's lowest form. The highest saddle over the guest's own element is the solution energy plus the barrier. The guest comes from face-centred cubic Au. A relaxation volume is by how much the defect would swell the crystal at a fixed shape (which the bulk modulus also assumes), and directions are on the conventional cell's three axes.", "known_errors": "Interstitials' barriers in compounds haven't been checked against measurements. In tests, a final mesh 1.6 times as dense moved 9 barriers by 0.01 eV on average (0.4% of their size, and 0.03 eV at most), and 21 vacancies' formation energies by 0.03 eV on average (1.4% of their size, and 0.13 eV at most). Cells of twice the size moved 14 barriers by 0.09 eV on average (3.0% of their size, and 0.39 eV at most), and 12 vacancies' formation energies by 0.07 eV on average (2.3% of their size, and 0.29 eV at most). VASP in our DFT code's place moved 7 barriers by 0.01 eV on average (0.3% of their size, and 0.02 eV at most), and 4 vacancies' formation energies by 0.01 eV on average (0.3% of their size, and 0.02 eV at most). The search can miss a lower path or form. Of 53 routes that a test searched again, twice as hard and with other potentials, 4 ended with a saddle or a resting form over 0.1 eV lower, and 2 with one that much higher, by up to 23% of the barrier. ", "host": {"name": "V₂N", "structure": "ε-Fe₂N type, a hexagonal metal with half its octahedral holes filled", "space_group": "P-31m (162)", "r²SCAN lattice constants, Å": [4.876, 4.876, 4.515], "r²SCAN bulk modulus, GPa": 287, "supercell": "108 sites, at least 10.75 Å from their images", "formation energy, eV per atom": {"r²SCAN": -1.1, "PBEsol": -1.12, "RPBE": -0.85, "optB86b-vdW": -1.1}, "r²SCAN mean Bader charges, e": {"V": 0.89, "N": -1.79}, "r²SCAN chemical potentials, in eV from the pure elements'": {"V-rich": {"V": 0.0, "N": -3.29}, "N-rich": {"V": -1.64, "N": 0.0}}}, "values": {"migration barrier, eV": {"r²SCAN": 2.5, "PBEsol": 2.26, "RPBE": 2.33, "optB86b-vdW": 2.22}, "solution energy, eV": {"r²SCAN": 6.11, "PBEsol": 6.24, "RPBE": 5.95, "optB86b-vdW": 5.97}, "highest saddle over the guest's own element, eV": {"r²SCAN": 8.61, "PBEsol": 8.49, "RPBE": 8.28, "optB86b-vdW": 8.2}, "directions": "That barrier is for travel within the (0 0 1) plane or any equivalent.", "migration barrier in all three dimensions, eV": {"r²SCAN": 3.25, "PBEsol": 3.17, "RPBE": 2.94, "optB86b-vdW": 3.07}, "agreement": "r²SCAN, PBEsol, RPBE and optB86b-vdW put the migration barrier from 2.22 to 2.50 eV, a spread of 11% of r²SCAN's value."}, "rates": {"about": "Each is log₁₀ of a rate in s⁻¹, as ν exp(−E/kT) with that functional's energy. ν is 3.2 THz, the frequency in a sine-shaped well of the limiting hop's r²SCAN height, length and mass. That leaves out the entropy and the number of equivalent hops, which can add two or more decades, and an error of 0.1 eV is 0.75 decades at 400 °C.", "one interstitial's passages over the highest saddle": {"100 °C": {"r²SCAN": -21.3, "PBEsol": -18.0, "RPBE": -18.9, "optB86b-vdW": -17.5}, "400 °C": {"r²SCAN": -6.3, "PBEsol": -4.4, "RPBE": -4.9, "optB86b-vdW": -4.2}, "800 °C": {"r²SCAN": 0.7, "PBEsol": 1.9, "RPBE": 1.6, "optB86b-vdW": 2.1}}}, "the lowest form, in r²SCAN": {"form": "The guest lies off the sites, 0.97 Å from the nearest. Empty or shared sites: N (1.0 Å from the guest), V (1.6 Å from the guest), V (1.6 Å from the guest), V (1.6 Å from the guest). An atom of V (2.3 Å from the guest) lies off the sites, 1.94 Å from an atom of N. An atom of V (2.3 Å from the guest) lies off the sites, 1.94 Å from an atom of N. An atom of V (2.3 Å from the guest) lies off the sites, 1.94 Å from an atom of N. An atom of N (3.1 Å from the guest) lies off the sites, 1.95 Å from an atom of V.", "guest's nearest atoms' distances, Å": {"V": [2.32, 2.32, 2.32, 2.67, 2.67, 2.67, 2.89, 2.89, 2.89]}, "guest's Bader charge, e": -1.51, "guest's Bader volume, Å³": 20.5, "guest's moment, μB": 0.0, "relaxation volume, Å³": 22.4, "atoms around the guest (x y z from it, Å)": "V -1.37 -1.82 -0.44; V 2.26 -0.28 -0.44; V -0.89 2.10 -0.44; V 0.85 -1.44 2.09; V -1.67 -0.02 2.09; V 0.82 1.45 2.09; V 0.80 -1.41 -2.39; V -1.62 0.01 -2.39; V 0.82 1.40 -2.39; N 0.00 0.00 3.10; N 2.51 -1.49 1.04; N -2.55 -1.43 1.04; N 0.04 2.92 1.04; N 0.00 -2.89 -1.32; N -2.50 1.45 -1.32; N 2.50 1.45 -1.32; V 1.62 -2.84 -0.16; V 1.65 2.83 -0.16; V -3.27 0.02 -0.16"}, "the highest saddle, in r²SCAN": {"on a hop in which": "the guest moves 1.1 Å", "guest's nearest atoms' distances, Å": {"V": [2.27, 2.27, 2.52, 2.52, 2.52, 2.52], "N": [2.56, 2.56, 2.75, 2.75, 2.75, 2.75]}, "guest's Bader charge, e": -0.83, "guest's Bader volume, Å³": 16.9, "guest's moment, μB": 0.0, "relaxation volume, Å³": 18.9, "atoms around the guest (x y z from it, Å)": "V 0.71 -1.23 1.77; V -0.71 1.23 -1.77; V -2.08 0.78 1.19; V 0.36 2.19 1.19; V -0.36 -2.19 -1.19; V 2.08 -0.78 -1.19; N -1.28 2.22 0.00; N 1.28 -2.22 -0.01; N -1.21 -0.72 2.36; N 1.23 0.69 2.36; N -1.23 -0.69 -2.36; N 1.21 0.72 -2.36; V 2.77 0.67 1.14; V -1.97 -2.07 1.14; V 1.97 2.07 -1.14; V -2.77 -0.67 -1.14"}, "path": {"about": "Energies here are r²SCAN's with the quicker settings, over form A, which is the lowest with the final ones. These hops can be repeated without end, and each round advances the guest by 2.44 Å along [0 1 0] on average.", "forms": {"A": {"energy, eV": 0.0, "form": "The guest lies off the sites, 0.97 Å from the nearest. Empty or shared sites: N (1.0 Å from the guest), V (1.6 Å from the guest), V (1.6 Å from the guest), V (1.6 Å from the guest). An atom of V (2.3 Å from the guest) lies off the sites, 1.94 Å from an atom of N. An atom of V (2.3 Å from the guest) lies off the sites, 1.94 Å from an atom of N. An atom of V (2.3 Å from the guest) lies off the sites, 1.94 Å from an atom of N. An atom of N (3.1 Å from the guest) lies off the sites, 1.95 Å from an atom of V."}, "B": {"energy, eV": 1.94, "form": "The guest lies off the sites, 1.47 Å from the nearest. Empty or shared sites: V (1.5 Å from the guest), V (1.5 Å from the guest). An atom of V (2.3 Å from the guest) lies off the sites, 1.97 Å from an atom of N. An atom of V (2.3 Å from the guest) lies off the sites, 1.98 Å from an atom of N."}}, "hops": [{"from": "B", "to": "B", "in which": "the guest moves 1.1 Å", "top, eV": 2.44}, {"from": "B", "to": "B", "in which": "the guest moves 1.49 Å", "top, eV": 2.32}]}, "run_times": ["r²SCAN relaxation of the perfect supercell, in our DFT code (108 atoms): 55 s on 16 vCPUs (AMD EPYC).", "r²SCAN single points at the full cutoff, on the fine mesh with a search for lower electronic states, and on the coarse mesh, in our DFT code (108 atoms): 657 s on 16 vCPUs (AMD EPYC).", "single points in PBEsol, RPBE, optB86b-vdW, in our DFT code (108 atoms): 103 s on 8 vCPUs (AMD EPYC).", "relaxations of a reference crystal or molecule in each functional, in our DFT code, 8 runs (1 to 9 atoms): 8 to 49 s each on 8 vCPUs (AMD EPYC, Intel Xeon).", "a search for forms and paths with the learned potential PET-MAD-S 1.6, which only proposes structures (109 atoms): 2,116 s on 8 vCPUs (Intel Xeon).", "a stretch of the search for the lowest path, which is many r²SCAN relaxations and elastic bands, in our DFT code (109 atoms): 332 s on one H100.", "r²SCAN single points at the full cutoff, on the fine mesh with a search for lower electronic states, and on the coarse mesh, in our DFT code, 5 runs (109 atoms): 39 to 71 s each on one H100.", "single points in PBEsol, RPBE, optB86b-vdW, in our DFT code (109 atoms): 46 s on one H100."]}